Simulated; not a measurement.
{"series": "Adsorption of compounds of W on a free monolayer of WSe₂", "what_changes": "the ligands", "about": "These values are gathered from the members' own records, and the series may have further members that aren't given here. A pair of members is compared in the methods that have both. The methods disagree on it if two put it in opposite orders, each by more than any stated margin, and it's otherwise too close to tell if one is within that margin. Signs are counted likewise. A percentage is null where the mean size is within the margin. Agreement between methods doesn't show that they're right.", "quantities": [{"quantity": "adsorption energy, in eV", "methods_and_checks": ["Plane-wave PAW DFT, with one adsorbate in a periodic slab's cell. A learned potential proposed the poses, r²SCAN+rVV10 relaxed the best, and the other functionals took its lowest structure, which they relaxed again on metals and left as it was elsewhere, so another form may be lower in them. Each value is for the lowest structure found in which the adsorbate stays whole, counted from the clean slab and the free adsorbate, and is negative for binding. A member that reacted in every start, or in effect in its lowest structure, is missing. Reactions weren't searched for and no barrier was calculated, so a member with no remark on a lower product may be only metastable too. Members can also differ in their cell, as each one's coverage shows, and unlike surfaces in their slab's thickness and in how fully they're ended."], "members": [{"member": "WCl5", "note": "0.7 per nm²; no bond to the surface; its class is unchecked against measurements; its own record has a doubt", "r²SCAN+rVV10": -0.49, "rev-vdW-DF2": -0.45, "RPBE-D3": -0.62, "HSE06-D3": -0.87}, {"member": "WF6", "note": "0.7 per nm²; no bond to the surface; its class is unchecked against measurements; its own record has a doubt", "r²SCAN+rVV10": -0.3, "rev-vdW-DF2": -0.23, "RPBE-D3": -0.37, "HSE06-D3": -0.47}, {"member": "W(CO)6", "note": "0.7 per nm²; no bond to the surface; its class is unchecked against measurements", "r²SCAN+rVV10": -0.37, "rev-vdW-DF2": -0.32, "RPBE-D3": -0.46, "HSE06-D3": -0.65, "ωB97M-V": -0.44}, {"member": "W(NtBu)2(NMe2)2", "note": "0.7 per nm²; no bond to the surface; its class is unchecked against measurements", "r²SCAN+rVV10": -0.83, "rev-vdW-DF2": -0.75, "RPBE-D3": -1.0, "HSE06-D3": -1.3, "ωB97M-V": -1.01}], "agreement": {"margin": 0.05, "all methods": {"on_each_member's_sign": {"agree": 4, "disagree": 0}, "on_each_pair's_order": {"agree": 6, "disagree": 0}}, "rev-vdW-DF2 against r²SCAN+rVV10": {"on_each_member's_sign": {"agree": 4, "disagree": 0}, "on_each_pair's_order": {"agree": 6, "disagree": 0}, "mean_difference": 0.06, "mean_absolute_difference_as_percent_of_the_mean_size": 12.1, "mean_absolute_difference_in_changes_between_members_as_percent_of_their_mean_size": 8.2}, "RPBE-D3 against r²SCAN+rVV10": {"on_each_member's_sign": {"agree": 4, "disagree": 0}, "on_each_pair's_order": {"agree": 6, "disagree": 0}, "mean_difference": -0.115, "mean_absolute_difference_as_percent_of_the_mean_size": 23.1, "mean_absolute_difference_in_changes_between_members_as_percent_of_their_mean_size": 19.9}, "HSE06-D3 against r²SCAN+rVV10": {"on_each_member's_sign": {"agree": 4, "disagree": 0}, "on_each_pair's_order": {"agree": 6, "disagree": 0}, "mean_difference": -0.325, "mean_absolute_difference_as_percent_of_the_mean_size": 65.3, "mean_absolute_difference_in_changes_between_members_as_percent_of_their_mean_size": 58.5}, "ωB97M-V against r²SCAN+rVV10": {"on_each_member's_sign": {"agree": 2, "disagree": 0}, "on_each_pair's_order": {"agree": 1, "disagree": 0}, "mean_difference": -0.125, "mean_absolute_difference_as_percent_of_the_mean_size": 20.8, "mean_absolute_difference_in_changes_between_members_as_percent_of_their_mean_size": 23.9}}}]}